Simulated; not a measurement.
{"material": "P6₃/mmc Dy(10-10) on F-43m GaAs(100)", "family": "metals on semiconductors and insulators", "design": {"substrate": "GaAs", "film": "Dy", "fit": 1}, "method": "One abrupt interface between two stoichiometric slabs in vacuum, at 0 K, with the film strained to the substrate. Indices are on the axes of each space group's standard setting. Each crystal was relaxed beforehand in r²SCAN+rVV10 in VASP. The learned potential PET-MAD ranked its faces and endings, and with D3 chose the arrangement, and but for magnetic metals and some other magnets set the film's thinning and inner displacements and each slab's far face, which DFT holds as they are. r²SCAN+rVV10 in our DFT code (PAW, 480 eV, dipole correction) relaxed up to 6 Å on each side of the interface, and the same atoms of each slab alone, for up to three pairs of endings. The values are those of the pair with the highest work of separation less the cost of its two cuts, which is the potential's. That pair's bare substrate is then looked up in a table, made once beforehand, of the slabs that this library's calculations relaxed for the same cut of that face. The lowest in the same cell and on the same k-mesh is taken, unless one on another mesh, or in a smaller cell that tiles this one, is clearly lower. Any with more paired anions is passed over. The table's slab is run as it stands, in this cell and on this k-mesh, and here it's 0.42 J/m² lower than the search's own. So the work of separation, the substrate's bare levels and the dipole are that slab's. The bare film is the search's own, and may not be its lowest. The field that carries the joined cell's band edges to the interface is still fitted with the search's own slab. Band edges are those of the unstrained bulk crystals in HSE06, plus any spin–orbit shift, lined up by the atoms' potentials in each slab's middle, and followed to the interface along any field there. The spin–orbit shifts of GaAs are from r²SCAN in VASP.", "check_against_measurements": {"summary": "The barriers were compared with published measurements on 249 pairs, whatever face was measured and with a pair's two barriers related by its measured gap, and were 0.45 eV off for electrons and 0.53 for holes (root mean square), with the largest misses on wide gaps. Their differences between two substrates under one metal beat predicting none, though for electrons only narrowly without the gaps of over 5 eV, but those between two metals on one substrate didn't: they were 0.44 eV off against 0.38, though 70% of those measured at 0.2 eV or more had the right sign. The works were compared with those of 62 pairs, mostly from liquid drops on ceramics or glass and then raised by 28% (the median by which the solid metals' calculated surface energies exceed their liquids' measured surface tensions), and were 0.76 J/m² too high on average, most of all on nitrides, SiC and diamond, and their differences were worse than predicting none (1.04 against 0.54 J/m²). The dipole is unchecked. Where two metals' barriers were calculated to differ by 0.65 eV or more, the measured difference was typically a third of that, so a ranking of metals is the calculation's, and may not hold in real contacts. The 25 electron barriers that were calculated at 0.6 eV or less, with 1.5 eV or more for holes, were 0.5 eV too low on average. About a fifth of the library was added after this comparison: most of its magnets, ordered alloys and semimetals, every crystal of over 24 atoms, and those with Pr, Nd or a noble gas. Eleven electron barriers with those metals, seven of them Cr's, were then 0.77 eV off, or 0.43 without Cr on BN, which was 2.2 eV too low. Three more were stopped unfinished.", "properties": {"electron barrier": {"bar": "missed, with an error in a change of substrate of 0.63 eV, against a bar of 0.40 and 1.31 for predicting no change", "least_change_taken_as_resolved": "0.65 eV"}, "hole barrier": {"bar": "missed, with an error in a change of substrate of 0.80 eV, against a bar of 0.40 and 1.71 for predicting no change", "least_change_taken_as_resolved": "0.8 eV"}}, "failed": {"a barrier's change between two metals on one substrate": "an error of 0.44 eV, against a bar of 0.40 and 0.38 for predicting no change", "work of separation": "an error in a change of 1.04 J/m², against a bar of 0.45 and 0.54 for predicting no change"}}, "known_limit": "Against measurements of liquid metals on crystals with a gap, this method's works of separation did worse than predicting no change. They are those of ideal, clean faces, and can be many times the measured ones, above all on diamond, SiC and nitrides. Where our DFT code holds a lanthanide's 4f shell in the core, it uses pslibrary's PAW files with an added f projector. That projector was set by agreement with VASP, so a repeat in VASP isn't wholly independent. Our DFT code often warns that a k-mesh, which is shifted off Γ, lacks the crystal's symmetry. For 107 bulk crystals with that warning, the HSE06 gaps were within 0.1 eV of VASP's. Its effect on the slabs is untested.", "warnings": ["The 4f electrons of Dy are held in the core, as for a trivalent atom, by pslibrary's PAW files with an added f projector that was set by agreement with VASP.", "Nothing tests how far the two crystals would react in time, or whether this interface could be grown. Other faces, endings or oxygen contents can give very different values."], "caution": "Some of these results are doubtful; see the notes after them.", "substrate": {"formula": "GaAs", "space_group": "F-43m", "lattice_lengths_A": [5.65, 5.65, 5.65], "face": "(100)", "cells_in_the_ending": 2, "outer_planes_before_relaxing": "As, Ga₂ at 1.4 Å, As₂ at 2.8 Å", "on_the_relaxed_bare_face": "each element's outermost atom lies at a depth of 0.0 Å for As and 1.4 Å for Ga", "hse06_gap_eV": 1.31, "r2scan_rvv10_gap_without_spin_orbit_coupling_eV": 1.02, "spin_orbit_coupling_included": true, "bare_ionisation_energy_eV": null, "bare_electron_affinity_eV": null}, "film": {"formula": "Dy", "space_group": "P6_3/mmc", "lattice_lengths_A": [3.62, 3.62, 5.563], "face": "(10-10)", "cells_in_the_ending": 1, "outer_planes_before_relaxing": "Dy, Dy at 1.0 Å", "note": "The lattice lengths are the unstrained crystal's, and the bare levels the strained film's.", "bare_work_function_eV": 3.42}, "fit": "3 cells of Dy(10-10) on 4 of GaAs(100), with [0001] along [001], in 63.8 Å² and 88 atoms; the film is strained by +4.0% and +1.6% in the plane and −1.8% along its normal", "values": {"electron_barrier_eV": 0.7, "hole_barrier_eV": 0.61, "work_of_separation_J_per_m2": 2.62, "shortest_distance_across_A": 2.78, "interface_dipole_eV": null}, "standard_errors": {}, "definitions": {"electron_barrier_eV": "The substrate's conduction edge less the Fermi level.", "hole_barrier_eV": "The Fermi level less the substrate's valence edge.", "work_of_separation_J_per_m2": "The energy to part the interface into two relaxed slabs, with the film still strained.", "shortest_distance_across_A": "The shortest distance between an atom of the substrate and one of the film.", "interface_dipole_eV": "How far joining raises the film's levels against the substrate's, from where a common vacuum level puts them."}, "search": ["the learned potential PET-MAD, with D3's dispersion, relaxed 32 placings of 2 pairs of endings, and has a work of separation of 2.99 J/m² for this one, against its own bare slabs", "GaAs(100) is made neutral by a partly filled outer plane, and ends, before relaxing and in 2 cells of its face, in As, Ga₂ at 1.4 Å, As₂ at 2.8 Å", "Dy ends, before relaxing and in one cell of its face, in Dy, Dy at 1.0 Å", "the potential has no spin, and was given Y in place of Dy"], "other_endings": null, "bonding": "shortest distance across 2.78 Å (Dy–As, the film's atom first); contacts within 1.17 times their covalent radii and 0.7 Å of both atoms' shortest: Dy–As 15.7 per nm² at 2.78–3.38 Å, Dy–Ga 12.5 per nm² at 2.89–3.31 Å", "structure": {"cell_A": [[3.995, 3.995, 0.0], [-7.99, 7.99, 0.0], [0.0, 0.0, 48.0]], "symbols": "As Ga Ga As As Ga Ga As As Ga Ga As As Ga Ga As As Ga Ga As As Ga Ga As As Ga Ga As As Ga Ga As As Ga Ga As As Ga Ga As As Ga Ga As As Ga Ga As As Ga Ga As As Ga Ga As As Ga Ga As As Ga Ga As Dy Dy Dy Dy Dy Dy Dy Dy Dy Dy Dy Dy Dy Dy Dy Dy Dy Dy Dy Dy Dy Dy Dy Dy", "substrate_atoms": 64, "positions_from_the_learned_potential_A": [[0.0, 5.97, 6.99], [-1.5, 5.99, 8.77], [1.49, 5.99, 8.78], [-2.0, 3.99, 10.1], [2.0, 3.99, 10.1], [-4.0, 4.02, 11.53], [-0.0, 3.97, 11.53], [0.0, 5.99, 12.95], [-0.0, 2.0, 12.95], [-2.0, 5.99, 14.36], [-2.0, 2.0, 14.36], [-2.0, 3.99, 15.77], [2.0, 3.99, 15.77], [0.0, 0.0, 17.19], [0.0, 3.99, 17.19], [0.0, 5.99, 18.6], [-0.0, 2.0, 18.6], [-2.0, 5.99, 20.01], [-2.0, 2.0, 20.01], [-2.0, 3.99, 21.42], [2.0, 3.99, 21.42], [0.0, 0.0, 22.84], [0.0, 3.99, 22.84], [-0.0, 5.99, 24.32], [-0.12, 2.02, 24.23], [1.9, 2.11, 25.51], [1.95, 6.01, 25.8], [-2.0, 4.0, 27.28], [1.94, 3.92, 27.17], [-3.75, 11.38, 28.12], [-0.05, 3.81, 28.81], [0.37, 1.37, 29.69], [-3.99, 9.97, 6.99], [-5.49, 9.98, 8.77], [-2.5, 9.98, 8.78], [-5.99, 7.99, 10.1], [-2.0, 7.99, 10.1], [-0.0, 0.02, 11.53], [-4.0, 7.97, 11.53], [-3.99, 9.99, 12.95], [-3.99, 5.99, 12.95], [-5.99, 9.99, 14.36], [-5.99, 5.99, 14.36], [-5.99, 7.99, 15.77], [-2.0, 7.99, 15.77], [-3.99, 3.99, 17.19], [-3.99, 7.99, 17.19], [-3.99, 9.99, 18.6], [-3.99, 5.99, 18.6], [2.0, 2.0, 20.01], [-5.99, 5.99, 20.01], [-5.99, 7.99, 21.42], [-2.0, 7.99, 21.42], [-3.99, 3.99, 22.84], [-3.99, 7.99, 22.84], [-3.99, 9.99, 24.24], [-3.88, 5.97, 24.24], [-1.96, 5.99, 25.81], [-1.89, 9.87, 25.53], [-5.98, 7.99, 26.67], [-1.97, 8.07, 27.2], [-3.94, 4.18, 28.8], [-4.27, 8.64, 28.18], [-4.36, 6.6, 29.69], [-4.64, 6.67, 41.01], [-3.98, 10.0, 40.01], [-5.98, 8.0, 38.01], [-2.65, 8.66, 37.02], [-4.67, 6.68, 34.84], [-1.33, 7.34, 33.85], [-5.98, 7.98, 31.61], [-2.46, 8.67, 30.4], [0.68, 1.34, 41.01], [1.35, 4.67, 40.01], [-0.65, 2.67, 38.01], [2.68, 3.33, 37.02], [0.7, 1.32, 34.85], [-3.99, 9.99, 33.69], [-0.71, 2.7, 31.87], [2.48, 3.29, 30.39], [-1.98, 4.0, 41.01], [-1.32, 7.33, 40.01], [-3.31, 5.33, 38.01], [0.02, 6.0, 37.02], [-1.98, 4.0, 34.91], [1.36, 4.65, 33.85], [-3.26, 5.28, 31.87], [0.02, 5.99, 30.87]], "relaxed_positions_A": [[0.0, 5.97, 6.99], [-1.5, 5.99, 8.77], [1.49, 5.99, 8.78], [-2.0, 3.99, 10.1], [2.0, 3.99, 10.1], [-4.0, 4.02, 11.53], [-0.0, 3.97, 11.53], [0.0, 5.99, 12.95], [0.0, 2.0, 12.95], [-2.0, 5.99, 14.36], [-2.0, 2.0, 14.36], [-2.0, 3.99, 15.77], [2.0, 3.99, 15.77], [0.0, 0.0, 17.19], [0.0, 3.99, 17.19], [0.0, 5.99, 18.6], [0.0, 2.0, 18.6], [-2.0, 5.99, 20.01], [-2.0, 2.0, 20.01], [-2.0, 3.99, 21.42], [2.0, 3.99, 21.42], [0.0, 0.0, 22.84], [0.0, 3.99, 22.84], [-0.01, 5.99, 24.3], [-0.12, 2.02, 24.23], [1.89, 2.11, 25.53], [1.95, 5.99, 25.79], [-2.0, 3.99, 27.23], [1.92, 3.93, 27.18], [-3.78, 11.37, 28.13], [-0.08, 3.81, 28.81], [0.39, 1.39, 29.65], [-3.99, 9.97, 6.99], [-5.49, 9.98, 8.77], [-2.5, 9.98, 8.78], [-5.99, 7.99, 10.1], [-2.0, 7.99, 10.1], [-0.0, 0.02, 11.53], [-4.0, 7.97, 11.53], [-3.99, 9.99, 12.95], [-3.99, 5.99, 12.95], [-5.99, 9.99, 14.36], [-5.99, 5.99, 14.36], [-5.99, 7.99, 15.77], [-2.0, 7.99, 15.77], [-3.99, 3.99, 17.19], [-3.99, 7.99, 17.19], [-3.99, 9.99, 18.6], [-3.99, 5.99, 18.6], [2.0, 2.0, 20.01], [-5.99, 5.99, 20.01], [-5.99, 7.99, 21.42], [-2.0, 7.99, 21.42], [-3.99, 3.99, 22.84], [-3.99, 7.99, 22.84], [-3.99, 9.99, 24.24], [-3.88, 5.97, 24.23], [-1.96, 6.01, 25.8], [-1.89, 9.88, 25.54], [-5.98, 8.0, 26.69], [-1.96, 8.07, 27.2], [-3.92, 4.16, 28.79], [-4.25, 8.67, 28.2], [-4.36, 6.57, 29.65], [-4.64, 6.65, 40.89], [-3.98, 9.98, 39.89], [-5.97, 7.98, 37.89], [-2.64, 8.65, 36.9], [-4.67, 6.68, 34.76], [-1.35, 7.34, 33.83], [-5.97, 7.98, 31.57], [-2.45, 8.61, 30.48], [0.69, 1.32, 40.89], [1.35, 4.65, 39.89], [-0.65, 2.66, 37.89], [2.68, 3.32, 36.9], [0.71, 1.29, 34.77], [-3.98, 9.98, 33.7], [-0.7, 2.7, 31.84], [2.49, 3.33, 30.45], [-1.98, 3.99, 40.89], [-1.31, 7.32, 39.89], [-3.31, 5.32, 37.89], [0.02, 5.98, 36.9], [-1.98, 3.99, 34.82], [1.39, 4.62, 33.83], [-3.25, 5.27, 31.83], [0.02, 5.99, 30.96]], "largest_force_eV_per_A": 0.018}, "notes_on_the_results": {"warnings": ["The slab of GaAs carries a field, by which its levels are put 0.13 eV higher at the interface than in its middle. The values are less sure for that.", "Alone, the slab of GaAs has states deep in its gap, as a face that isn't fully reconstructed does. Its bare levels, the dipole and the work may therefore be far from a real surface's, and so may the line-up where the crystals hardly bond.", "Alone, the slab of GaAs has rearranged, moving an atom of As by 4.2 Å. Its bare levels are that slab's, and the work is measured against it.", "The method joins the film to the table's slab again only where under 0.5 J/m² of work is left, so this joined cell is the search's own, and may not be the lowest. A lower one would have a higher work, and could have another line-up and dipole.", "The comparison with measurements had each search's own bare slabs and joined cell, so it doesn't test a work that is found this way."], "why_null": "Values of bare_ionisation_energy_eV, bare_electron_affinity_eV, interface_dipole_eV and other_endings that aren't known to be sound are left out."}, "run_times": ["structure search with the learned potential PET-MAD and D3 (88 atoms): 187 s on 16 vCPUs (AMD EPYC).", "r²SCAN+rVV10 potentials and edges of a bulk crystal in our DFT code (2 atoms): 9 s on 16 vCPUs (Intel Xeon).", "HSE06 band edges of a bulk crystal in our DFT code (2 atoms): 11 s on 16 vCPUs (Intel Xeon).", "r²SCAN+rVV10 relaxation of a slab in our DFT code, 5 runs (24 to 88 atoms): 49 to 611 s each on 16 vCPUs (AMD EPYC, Intel Xeon).", "r²SCAN+rVV10 single point of a slab in our DFT code, 5 runs (24 to 88 atoms): 52 to 512 s each on 16 vCPUs (AMD EPYC, Intel Xeon).", "r²SCAN+rVV10 single point of the table's slab in our DFT code (64 atoms): 183 s on 16 vCPUs (Intel Xeon).", "HSE06 band edges of GaAs, at listed points and over the zone, in our DFT code (2 atoms): 12 s on 16 vCPUs (AMD EPYC)."]}